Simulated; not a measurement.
{"title": "Diffusion of Au through HfC, as an interstitial", "series": ["Au in conducting carbides, between the sites", "Guests in HfC, between the sites"], "method": "Plane-wave PAW DFT in our DFT code, in a neutral periodic cell of the ideal crystal, of fixed size, at 0 K, with no zero-point energy or spin–orbit coupling. The learned potential PET-OMat-S 1.0 proposed starting structures, and gives none of the values. r²SCAN relaxed them with quicker settings: a 2×2×2 k-mesh, a smearing of 0.2 eV, coarser grids, larger cores for a host's late metals, and plane waves that fade out around 390 eV. r²SCAN's energies are single points at those structures, on a 5×5×5 mesh (interpolated from a coarser one) with that cutoff at 450 eV and a search for lower electronic and magnetic states, and are extrapolated from a smearing of 0.1 eV to none. PBEsol, RPBE and optB86b-vdW gave single points on the coarse mesh, with spin only where r²SCAN has moments and with those structures stretched to each one's own lattice, and take r²SCAN's correction for the mesh.", "search": "The potential found 9 forms and tried 62 paths between them. r²SCAN then made 15 relaxations, screened the saddles that could matter by single points, and made 7 climbing-image elastic bands, from bent starts. No saddle's vibrations were calculated. The search lets the guest push out a host atom that stays near, but adds no other defect to the ideal crystal. This is diffusion through the perfect lattice, while in a real film grain boundaries are often much faster.", "definitions": "The migration barrier is the highest saddle of the lowest path found on which the guest can travel without end, over the defect's lowest form. The highest saddle over the guest's own element is the solution energy plus the barrier. The guest comes from face-centred cubic Au. The host's formation energy takes its carbon from diamond. A relaxation volume is by how much the defect would swell a free crystal, and directions are on the conventional cell's three axes.", "known_errors": "Interstitials' barriers in compounds haven't been checked against measurements. In tests, a final mesh 1.6 times as dense moved 9 barriers by 0.01 eV on average (0.4% of their size, and 0.03 eV at most), and 21 vacancies' formation energies by 0.03 eV on average (1.4% of their size, and 0.13 eV at most). Cells of twice the size moved 14 barriers by 0.09 eV on average (3.0% of their size, and 0.39 eV at most), and 12 vacancies' formation energies by 0.07 eV on average (2.3% of their size, and 0.29 eV at most). VASP in our DFT code's place moved 7 barriers by 0.01 eV on average (0.3% of their size, and 0.02 eV at most), and 4 vacancies' formation energies by 0.01 eV on average (0.3% of their size, and 0.02 eV at most). The search can miss a lower path or form. Of 53 routes that a test searched again, twice as hard and with other potentials, 4 ended with a saddle or a resting form over 0.1 eV lower, and 2 with one that much higher, by up to 23% of the barrier. ", "host": {"name": "HfC", "structure": "rock salt", "space_group": "Fm-3m (225)", "r²SCAN lattice constants, Å": [4.641, 4.641, 4.641], "r²SCAN bulk modulus, GPa": 245, "supercell": "128 sites, at least 13.13 Å from their images", "formation energy, eV per atom": {"r²SCAN": -1.14, "PBEsol": -1.0, "RPBE": -0.97, "optB86b-vdW": -1.05}, "r²SCAN mean Bader charges, e": {"Hf": 2.07, "C": -2.07}, "r²SCAN chemical potentials, in eV from the pure elements'": {"Hf-rich (where C vacancies cost nothing)": {"Hf": -0.84, "C": -1.44}, "C-rich": {"Hf": -2.28, "C": 0.0}}}, "values": {"migration barrier, eV": {"r²SCAN": 3.23, "PBEsol": 3.11, "RPBE": 3.18, "optB86b-vdW": 3.2}, "solution energy, eV": {"r²SCAN": 7.8, "PBEsol": 7.98, "RPBE": 7.49, "optB86b-vdW": 7.82}, "highest saddle over the guest's own element, eV": {"r²SCAN": 11.03, "PBEsol": 11.09, "RPBE": 10.67, "optB86b-vdW": 11.02}, "directions": "That barrier is for travel in all three dimensions.", "with the guest never resting on a host atom's site": {"lowest such form over the lowest of all, eV": {"r²SCAN": 2.42, "PBEsol": 2.37, "RPBE": 2.42, "optB86b-vdW": 2.49}, "migration barrier from that form, eV": {"r²SCAN": 0.8, "PBEsol": 0.74, "RPBE": 0.76, "optB86b-vdW": 0.71}}, "agreement": "r²SCAN, PBEsol, RPBE and optB86b-vdW put the migration barrier from 3.11 to 3.23 eV, a spread of 4% of r²SCAN's value."}, "rates": {"about": "Each is log₁₀ of a rate in s⁻¹, as ν exp(−E/kT) with that functional's energy. ν is 1.9 THz, the frequency in a sine-shaped well of the limiting hop's r²SCAN height, length and mass. That leaves out the entropy and the number of equivalent hops, which can add two or more decades, and an error of 0.1 eV is 0.75 decades at 400 °C.", "one interstitial's passages over the highest saddle": {"100 °C": {"r²SCAN": -31.3, "PBEsol": -29.7, "RPBE": -30.7, "optB86b-vdW": -31.0}, "400 °C": {"r²SCAN": -11.9, "PBEsol": -11.0, "RPBE": -11.5, "optB86b-vdW": -11.7}, "800 °C": {"r²SCAN": -2.9, "PBEsol": -2.3, "RPBE": -2.7, "optB86b-vdW": -2.8}}}, "the lowest form, in r²SCAN": {"form": "The guest is on a site of C, 0.12 Å from its centre. Empty or shared site: C (3.2 Å from the guest). An atom of C (2.6 Å from the guest) lies off the sites, 1.26 Å from an atom of C. An atom of C (3.5 Å from the guest) lies off the sites, 1.26 Å from an atom of C.", "guest's nearest atoms' distances, Å": {"Hf": [2.56, 2.57, 2.57, 2.59, 2.61, 2.64], "C": [2.6, 3.22, 3.23, 3.25, 3.25, 3.3]}, "guest's Bader charge, e": -1.04, "guest's Bader volume, Å³": 19.8, "guest's moment, μB": 0.0, "relaxation volume, Å³": 28.7, "atoms around the guest (x y z from it, Å)": "Hf 0.00 -2.56 0.16; Hf -2.57 0.11 0.09; Hf 2.57 0.11 0.10; Hf 0.00 0.44 -2.56; C 0.00 -1.53 -2.10; Hf 0.00 0.10 2.61; Hf 0.00 2.64 0.09; C -2.31 -2.24 0.08; C 2.32 -2.25 0.08; C -2.34 0.14 -2.25; C 2.34 0.13 -2.25; C 0.00 -2.26 2.41; C 2.33 0.08 2.41; C -2.33 0.08 2.41; C 2.33 2.42 0.09; C -2.33 2.42 0.09; C 0.00 2.56 -2.23; C 0.00 2.40 2.41"}, "the highest saddle, in r²SCAN": {"on a hop in which": "the guest moves 2.31 Å", "guest's nearest atoms' distances, Å": {"C": [1.99, 2.0], "Hf": [2.3, 2.3]}, "guest's Bader charge, e": -0.39, "guest's Bader volume, Å³": 15.4, "guest's moment, μB": 0.0, "relaxation volume, Å³": 29.7, "atoms around the guest (x y z from it, Å)": "C 0.00 -1.41 1.41; C 0.00 1.41 -1.42; Hf 0.00 1.63 1.61; Hf 0.00 -1.62 -1.63; Hf 2.29 -1.19 1.19; Hf -2.29 -1.19 1.18; Hf -2.28 1.19 -1.20; Hf 2.28 1.20 -1.20; C 2.30 1.23 1.22; C -2.30 -1.22 -1.23; C -2.30 1.23 1.22; C 2.30 -1.22 -1.24"}, "path": {"about": "Energies here are r²SCAN's with the quicker settings, over form A, which is the lowest with the final ones. These hops can be repeated without end, and each round advances the guest by 2.32 Å along [0 1 0] on average.", "forms": {"A": {"energy, eV": 0.0, "form": "The guest is on a site of C, 0.12 Å from its centre. Empty or shared site: C (3.2 Å from the guest). An atom of C (2.6 Å from the guest) lies off the sites, 1.26 Å from an atom of C. An atom of C (3.5 Å from the guest) lies off the sites, 1.26 Å from an atom of C."}, "B": {"energy, eV": 2.37, "form": "The guest lies off the sites, 2.0 Å from the nearest."}}, "hops": [{"from": "B", "to": "B", "in which": "the guest moves 2.31 Å", "top, eV": 3.15}]}, "run_times": ["r²SCAN relaxation of the perfect supercell, in our DFT code (128 atoms): 133 s on 16 vCPUs (AMD EPYC).", "r²SCAN single points at the full cutoff, on the fine mesh with a search for lower electronic states, and on the coarse mesh, in our DFT code (128 atoms): 469 s on 32 vCPUs (AMD EPYC).", "single points in PBEsol, RPBE, optB86b-vdW, in our DFT code (128 atoms): 237 s on 8 vCPUs (AMD EPYC).", "relaxations of a reference crystal or molecule in each functional, in our DFT code, 8 runs (1 to 8 atoms): 5 to 24 s each on 8 vCPUs (AMD EPYC, Intel Xeon).", "a search for forms and paths with the learned potential PET-OMat-S 1.0, which only proposes structures (129 atoms): 1,430 s on 8 vCPUs (AMD EPYC).", "a stretch of the search for the lowest path, which is many r²SCAN relaxations and elastic bands, in our DFT code (129 atoms): 328 s on one H100.", "r²SCAN single points at the full cutoff, on the fine mesh with a search for lower electronic states, and on the coarse mesh, in our DFT code, 3 runs (129 atoms): 45 to 58 s each on one H100.", "single points in PBEsol, RPBE, optB86b-vdW, in our DFT code (129 atoms): 22 s on one H100."]}